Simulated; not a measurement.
{"formula": "Sr4HfP4", "space_group": "P-43n", "property": "band gap", "method": {"name": "HSE06, without phonons or spin–orbit coupling, but for the values that name the coupling", "program": "dft", "known_error": "In our tests on 150 semiconductors to which it gave 1 to 4 eV, HSE06 missed the measured gap by 0.3 eV on average, and was up to about 1 eV too narrow in ionic ones."}, "notes": ["The change that spin–orbit coupling makes to the gap is from HSE06 made self-consistent with it."], "values": {"band_gap_eV": 2.25, "gap_type": "direct", "valence_top_at": "Γ", "conduction_bottom_at": "Γ", "least_direct_gap_eV": 2.25, "band_gap_with_spin_orbit_eV": 2.23, "least_direct_gap_with_spin_orbit_eV": 2.23}, "structure": {"cell": {"a": 12.745}, "sites": [["Sr", "8e", 0.1504, 0.1504, 0.1504], ["Sr", "24i", 0.0918, 0.3501, 0.8607], ["Hf", "2a", 0, 0, 0], ["Hf", "6c", 0.25, 0.5, 0], ["P", "8e", 0.3882, 0.3882, 0.3882], ["P", "24i", 0.1103, 0.357, 0.6181]], "relaxed_in": "r²SCAN+rVV10", "starting_structure": "a guess, made by putting other elements into another crystal's structure, and relaxing or resizing it with learned potentials"}, "ground_state": {"method": "r²SCAN+rVV10", "program": "dft", "energy_above_hull_meV_per_atom": 0, "band_gap_eV": 1.86, "band_gap_with_spin_orbit_eV": 1.84, "magnetic_order": "none"}, "run_times": {"this_property": ["HSE06 single point (72 atoms, 4 k-points): 69 s on 32 vCPUs (Intel Xeon).", "HSE06+SOC single point (72 atoms, 4 k-points): 9.4 min on 32 vCPUs (Intel Xeon).", "Together these used 5.7 vCPU-hours."]}}